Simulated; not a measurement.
{"formula": "Zr2MnAu", "space_group": "P4/mmm", "property": "magnetocrystalline anisotropy and orbital moments", "method": {"name": "r²SCAN with spin–orbit coupling, in the projected form, by second variation, summed by tetrahedra", "program": "dft", "known_error": "On 20 ferromagnetic metals in our tests, given their measured structures and orders, it had the measured easy direction for 16 and the anisotropy constant within a factor of two for 10, but another order can reverse its sign. r²SCAN has no unique form for spins that can tilt. On 60 random magnets with small cells, in the DFT code but with smearing, older PAW data and coarser k-meshes, the spin–orbit part in its multicollinear form, which we trust less, differed from the projected form's by a median of 21%, and had the other sign for 6. In the projected form, second variation came within 10% of self-consistent runs for 56 of the 58 of those that had both."}, "notes": ["The anisotropy is for 0 K, and includes the dipolar energy. We haven't tested the orbital moments against measurements.", "The remaining notes are on the crystal's structure and ground state.", "r²SCAN can give a metal moments that are too large, or that the real one lacks, and can choose the wrong order."], "caution": "Some of these results are doubtful; see the notes after them.", "structure": {"cell": {"a": 3.146, "c": 7.82}, "sites": [["Zr", "2g", 0, 0, 0.2434], ["Mn", "1c", 0.5, 0.5, 0], ["Au", "1d", 0.5, 0.5, 0.5]], "relaxed_in": "r²SCAN", "starting_structure": "a guess, made by putting other elements into a known structure and scaling its cell"}, "values": {"anisotropy_constant_MJ_per_m3": -0.66, "anisotropy_energy_meV_per_magnetic_atom": -0.32, "easy_plane_at_right_angles_to": "c", "direction_is_clear_of_the_k_point_error": true, "field_that_turns_it_out_of_the_plane_T": 5.9, "spin_magnetisation_T": 0.28, "orbital_moments_μB": {"spins along c": {"Zr": -0.021, "Mn": -0.002, "Au": 0.003}, "spins along a": {"Zr": -0.009, "Mn": 0.003, "Au": 0.011}}}, "ground_state": {"method": "r²SCAN", "program": "dft", "energy_above_hull_meV_per_atom": 63, "magnetic_order": "ferrimagnetic"}, "notes_on_the_results": {"notes": ["Spin–orbit coupling is added to the collinear state by second variation. In r²SCAN the spin moments within atomic spheres are Zr −0.56, Mn 3.64 μB. The magnetic atoms are taken to be those of Mn.", "The spins lie in the plane at right angles to c. Along c they cost 0.318 meV per magnetic atom more, so K = −0.66 MJ/m³, to within about 0.14 from the k-points and how they are summed.", "In meV per magnetic atom, the energy along a less that along c is made of −0.158 from spin–orbit coupling in second variation with smearing, −0.055 from removing the smearing and −0.104 from the dipolar fields between the atoms (without a sample's shape). Half the change in each element's spin–orbit energy is Zr +0.541, Mn −0.026, Au −0.635. That splits what two elements cause together equally between them, and would add up to the first part if second order were exact.", "Orbital moments are means over a site's atoms, projected on orthogonalised (Löwdin) atomic orbitals, in second variation, and positive where parallel to the atom's spin.", "As a magnet it has no easy axis, and so no magnetic hardness.", "The elements' parts nearly cancel, so second variation may be far off a self-consistent result.", "The dipolar part is summed over the spin density of the run without spin–orbit coupling. It leaves out each atom's field on itself, taking an atom to be all the points that lie nearest to it. With touching spheres as the atoms, it would be −0.105 meV per magnetic atom, in place of −0.104.", "In its projected form, r²SCAN sees the spin density only along the direction that is being tested, so a tilt of the spins away from that direction has no exchange field.", "The finest k-mesh has 13,122 points. The directions' energies are summed on it by tetrahedra, which have no smearing but converge more slowly with the k-mesh. The density, the spin and orbital moments and the elements' shares have a Gaussian smearing of 0.1 eV. The PAW data and the cutoff, of 528 eV, are the defaults of the DFT code.", "The remaining notes are on the crystal's structure and ground state.", "The crystal's relaxation moved far from the starting structure."]}, "run_times": {"this_property": ["r²SCAN single point (4 atoms, 486 k-points, spin-polarised): 13 s on 4 vCPUs (Intel Xeon).", "NumPy and SciPy, dipolar sum over the spin density: 2 s on 4 vCPUs (Intel Xeon).", "r²SCAN single point with force-theorem magnetic anisotropy, continued from the converged state, 2 runs (4 atoms, 486 k-points, spin-polarised): 80 s (3,888-point k-mesh for the non-self-consistent bands) and 2.8 min (13,122-point k-mesh for the non-self-consistent bands) on 4 vCPUs (Intel Xeon).", "Together these used 17 vCPU-minutes."]}}